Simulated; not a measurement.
{"subject": "a clean grain boundary", "material": "ZrN (rock salt)", "boundary": "Σ51 (117)[1-10] symmetric tilt boundary", "method": "Plane-wave PAW DFT in our DFT code, at 0 K, without vibrations or spin–orbit coupling. The cell is a periodic bicrystal of 76 atoms, with two equivalent boundaries about 13 Å apart. r²SCAN relaxed its atoms (to 0.01 eV/Å, from a shaken start in place of the program's test for saddles) and its third vector, with the other two held at r²SCAN's bulk lattice. The boundary's energy is the bicrystal's excess over the perfect crystal, on the same k-points in the plane. The work of separation is the energy to part one boundary into two faces in 2 times its repeat, so it has no plastic work and no larger reconstruction. The faces are as the cut leaves them, and may keep part of the boundary. They may also be rough, or rebuild within that repeat as they relax. r²SCAN relaxed the faces on a coarser mesh, and their energy is on one as fine as the bicrystal's. The values in PBEsol and RPBE are single points on r²SCAN's structures, scaled evenly to each method's own bulk volume. The bicrystal's mesh has 88 k-points, a Gaussian smearing of 0.15 eV is extrapolated to none, and the smooth cutoff's middle is 510 eV in r²SCAN, 480 eV in PBEsol and 480 eV in RPBE. The search for lower electronic states was on for these energies.", "search": "Potentials only proposed the structures. 3,443 trials, many with annealing, varied the grains' slide and the boundary's number of atoms, in repeats of up to 2 coincidence cells, at the crystal's own composition. Most ran on the learned potential NEP89, and the learned potential PET-MAD ranked the best. The first two searches, which were independent, ended on the same energy. r²SCAN relaxed 5 candidates, and this is the lowest that ended soundly, or the simplest within 0.003 J/m² plus 0.7% of it. The cut is the weakest that the potential found in 579 trials, in the boundary's own repeat and a larger one. It tried flat and wavy cuts, and others from annealing which side each atom goes to, on a fitted count of broken bonds.", "lab_check": "Our energies of conducting compounds' boundaries have no lab check, as we found no usable measurement.", "our_tests": "These are of samples from all our crystals. Of 62 boundaries searched again, about three times as long and from other seeds, 4 fell by 3 to 5% in energy and no other by over 1%. In 30, grains 1.7 times as thick changed the energy by 1.3% on average (at most 6.5%), and the excess volume by 0.03 Å (10% of its mean). Relaxing 13 again, with no symmetry and the program's own tolerances and test for saddles, left 12 within 0.5%, while one grain of the other transformed. On six, VASP's r²SCAN was within 3% of our DFT code's in the work of separation, and in the energy within 4%, or 0.003 J/m² for a twin of 0.02.", "doubts": ["Its work of separation is an upper bound, as a larger repeat or a further search may find a weaker cut."], "geometry": {"relation": "The upper grain is the lower one turned by 180° about the boundary's normal.", "disorientation_deg": 22.8, "lower_grain's_directions": {"x": "[1-10]", "y": "[77-2]"}, "r²SCAN_lattice_constants_A": [4.586, 4.586, 4.586], "in_series": ["symmetric tilt about [1-10], at 22.8° (the tilt angle, which is 0° on (001))"]}, "boundary_energy_J_m2": {"r²SCAN": 2.27, "PBEsol": 2.669, "RPBE": 2.022}, "r²SCAN_plain_faces": {"about": "r²SCAN relaxed the perfect crystal's slab, 14 Å thick or more and in its smallest repeat, at the flat cut on this plane that the potential found weakest. Where the grains' planes differ, it's the mean of their two slabs. The work to those faces is the work of that cleaving less the boundary's energy.", "work_of_cleaving_the_perfect_crystal_J_m2": 3.8, "work_of_separation_to_those_faces_J_m2": 1.53}, "r²SCAN_form": {"about": "A bond joins unlike atoms within 2.87 Å, so any between like atoms go uncounted. An atom is disturbed if its nearest shells, of twelve or more atoms, lie, as a root mean square, over a tenth of the shortest bond from their places in either grain. A hole's radius is the distance from its middle to the nearest nucleus. Counts are for one boundary.", "excess_volume_A3_per_A2": 0.86, "repeat_in_coincidence_cells": 1, "repeat's_area_A2": 37.5, "the_boundary's_plane_is": "no mirror or glide plane", "disturbed_atoms_per_nm2": 50.6, "net_bonds_missing_per_nm2": 21.3, "bonds_cut_in_separation_per_nm2": 12.0, "shortest_distances_A": {"bicrystal": {"N–N": 3.04, "N–Zr": 2.01, "Zr–Zr": 3.06}, "bulk": {"N–N": 3.24, "N–Zr": 2.29, "Zr–Zr": 3.24}}, "roomiest_hole's_radius_A": {"bicrystal": 2.39, "bulk": 1.99}}, "r²SCAN_sites": {"about": "The 12 most disturbed of the boundary's unlike sites, and then the bulk's.", "columns": ["element", "height_over_the_boundary_A", "in_each_repeat", "bonds", "shortest_bond_A", "mean_bond_A", "voronoi_volume_A3"], "rows": [["Zr", 0.17, 1, 3, 2.01, 2.09, 17.8], ["N", -1.53, 1, 4, 2.07, 2.13, 14.4], ["N", 1.75, 1, 4, 2.01, 2.11, 13.9], ["Zr", 0.09, 1, 4, 2.17, 2.22, 14.9], ["N", 0.61, 1, 4, 2.18, 2.24, 16.7], ["Zr", -1.63, 1, 5, 2.16, 2.27, 14.2], ["Zr", 1.84, 1, 5, 2.15, 2.25, 13.9], ["Zr", 0.29, 1, 6, 2.23, 2.34, 13.1], ["Zr", -2.99, 1, 5, 2.15, 2.24, 14.2], ["N", 0.11, 1, 6, 2.26, 2.29, 12.1], ["N", -3.31, 1, 5, 2.25, 2.26, 14.6], ["Zr", 2.91, 1, 6, 2.25, 2.29, 12.2], ["Zr", "bulk", null, 6, 2.29, 2.29, 12.1], ["N", "bulk", null, 6, 2.29, 2.29, 12.1]]}, "r²SCAN_other_forms": [{"repeat_in_coincidence_cells": 1, "boundary_energy_J_m2": 2.304, "excess_volume_A3_per_A2": 1.21}, {"repeat_in_coincidence_cells": 1, "boundary_energy_J_m2": 2.379, "excess_volume_A3_per_A2": 0.68}], "r²SCAN_structure": {"about": "The relaxed bicrystal, in Cartesian Å. One boundary lies at z = 13.06, and the other at about 0.", "cell": [[3.243, 0.0, 0.0], [1.621, 11.579, 0.0], [0.0, 0.0, 26.13]], "atoms": ["Zr 3.24 1.39 0.09", "N 1.62 2.97 0.11", "Zr 1.62 8.16 0.17", "Zr 3.24 4.53 0.29", "N 1.62 6.03 0.61", "N 1.62 9.41 1.75", "Zr 3.24 10.82 1.84", "N 3.24 0.89 2.22", "Zr 1.62 2.55 2.42", "N 3.24 4.20 2.59", "Zr 1.62 5.80 2.91", "N 3.24 7.25 3.47", "Zr 1.62 8.81 3.78", "N 3.24 10.45 4.10", "Zr 3.24 0.48 4.37", "N 1.62 2.07 4.68", "Zr 3.24 3.68 4.94", "N 1.62 5.26 5.20", "Zr 3.24 6.79 5.71", "N 1.62 8.40 6.03", "Zr 3.24 9.99 6.35", "N 3.24 0.02 6.63", "Zr 1.62 1.62 6.92", "N 3.24 3.21 7.19", "Zr 1.62 4.78 7.50", "N 3.24 6.35 7.98", "Zr 1.62 7.96 8.27", "N 3.24 9.54 8.59", "Zr 1.62 11.13 8.91", "N 1.62 1.17 9.18", "Zr 3.24 2.81 9.48", "N 1.62 4.36 9.76", "Zr 3.24 5.89 10.08", "N 1.62 7.36 10.65", "Zr 3.24 8.99 10.83", "N 1.62 10.70 11.05", "Zr 1.62 0.81 11.43", "N 3.24 2.23 11.54", "Zr 1.62 10.18 13.16", "N 3.24 8.61 13.17", "Zr 3.24 3.42 13.24", "Zr 1.62 7.04 13.35", "N 3.24 5.55 13.68", "N 3.24 2.17 14.81", "Zr 1.62 0.75 14.91", "N 1.62 10.69 15.29", "Zr 3.24 9.03 15.49", "N 1.62 7.38 15.66", "Zr 3.24 5.78 15.98", "N 1.62 4.32 16.54", "Zr 3.24 2.77 16.85", "N 1.62 1.13 17.16", "Zr 1.62 11.10 17.43", "N 3.24 9.51 17.74", "Zr 1.62 7.90 18.01", "N 3.24 6.32 18.27", "Zr 1.62 4.79 18.77", "N 3.24 3.18 19.09", "Zr 1.62 1.59 19.41", "N 1.62 11.56 19.70", "Zr 3.24 9.96 19.98", "N 1.62 8.37 20.25", "Zr 3.24 6.80 20.57", "N 1.62 5.23 21.04", "Zr 3.24 3.61 21.33", "N 1.62 2.04 21.65", "Zr 3.24 0.45 21.97", "N 3.24 10.41 22.25", "Zr 1.62 8.77 22.55", "N 3.24 7.22 22.82", "Zr 1.62 5.69 23.14", "N 3.24 4.22 23.72", "Zr 1.62 2.59 23.90", "N 3.24 0.88 24.11", "Zr 3.24 10.77 24.50", "N 1.62 9.34 24.60"]}, "notes_on_the_results": {"doubts": ["In r²SCAN, PBEsol and RPBE the cleaved cell is spin-polarised."]}, "run_times": ["search for the boundary's low forms, on the learned potential NEP89 (in LAMMPS) and the learned potential PET-MAD, 4 runs: 785 to 1,135 s each on 16 vCPUs (AMD EPYC).", "r²SCAN relaxation of the bulk, in our DFT code (2 atoms): 17 s on 16 vCPUs (AMD EPYC).", "r²SCAN relaxation of one form of the boundary, with single points of it and of the perfect crystal, in our DFT code, 4 runs (76 atoms): 287 to 514 s each on 16 vCPUs (AMD EPYC, Intel Xeon).", "r²SCAN relaxation of one form of the boundary, with single points of it and of the perfect crystal, in our DFT code (152 atoms): 828 s on 32 vCPUs (AMD EPYC 9755).", "r²SCAN single points of the bicrystal and the perfect crystal, in our DFT code (76 atoms): 3,701 s on 16 vCPUs (Intel Xeon).", "search for the weakest cut, on the learned potential PET-MAD, 2 runs (76 to 152 atoms): 58 to 119 s each on 16 vCPUs (Intel Xeon).", "r²SCAN relaxation and single point of the cleaved cell, in our DFT code (76 atoms): 5,260 s on 16 vCPUs (Intel Xeon).", "search for the weakest cut, by annealing on broken bonds and then on the learned potential PET-MAD, 2 runs (76 to 152 atoms): 141 to 379 s each on 16 vCPUs (AMD EPYC).", "r²SCAN relaxation and single point of the cleaved cell, in our DFT code, 2 runs (44 to 152 atoms): 71 to 399 s each on one H100.", "PBEsol relaxation of the bulk, in our DFT code (2 atoms): 16 s on 16 vCPUs (AMD EPYC).", "PBEsol single points of the bicrystal and the perfect crystal, in our DFT code (76 atoms): 24 s on one H100.", "PBEsol single point of the cleaved cell, in our DFT code (152 atoms): 65 s on one H100.", "RPBE relaxation of the bulk, in our DFT code (2 atoms): 15 s on 16 vCPUs (AMD EPYC).", "RPBE single points of the bicrystal and the perfect crystal, in our DFT code (76 atoms): 28 s on one H100.", "RPBE single point of the cleaved cell, in our DFT code (152 atoms): 72 s on one H100.", "r²SCAN single points of the bicrystal and the perfect crystal, in our DFT code, 2 runs (76 atoms): 57 to 67 s each on one H100.", "search for the perfect crystal's weakest flat cut, on the learned potential PET-MAD (44 atoms): 27 s on 8 vCPUs (AMD EPYC)."]}